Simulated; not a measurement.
{"series": "Ti clusters on α-cristobalite SiO₂(101) with 4.9 F per nm²", "what_changes": "the number of atoms", "about": "These values are gathered from the members' own records, and the series may have further members that aren't given here. A pair of members is compared in the methods that have both. The methods disagree on it if two put it in opposite orders, each by more than any stated margin, and it's otherwise too close to tell if one is within that margin. Signs are counted likewise. A percentage is null where the mean size is within the margin. Agreement between methods doesn't show that they're right.", "quantities": [{"quantity": "heaped less flat, for the whole cluster (positive if flat is lower), in eV", "methods_and_checks": ["Slab DFT in our DFT code, on the lowest flat and heaped clusters that a search with learned potentials and DFT found. Each semilocal method relaxed those, and any hybrid's or VASP's values are single points. A positive binding is a gain. One that breaks or much stretches a bond of the slab counts as reacted, and is used only where no other was found, or where most clusters react. A cluster is heaped if an atom sits on top of others, or stands over 1.2 Å above one and clearly further from the slab, so an upright one counts. Any other is called flat, and can be tilted, puckered or even three-dimensional. Either may be a saddle. This method missed our own marks against measurements. In r²SCAN+rVV10, dimers' binding on metals had a median error of 47% (0.09 eV; always guessing the measured median gives 34%), too strong in 6 of 14, with the right sign in 10 of 11 changes over 0.1 eV. Lone atoms' binding, nearly all on metals, had a median error of 26% (0.53 eV; always guessing the measured median gives 15%), too strong in 21 of 26, with the right sign in 48 of 62 changes over 0.1 eV. Whether the flat cluster of six is the lower gave the observed wetting in 50 of 59 pairs, and wrongly said 'wets' in 9 and 'does not wet' in 0, while guessing that metals alone are wetted gets 50. No nitride, silica or passivated face was among these. The search can miss a form's lowest cluster, and the slab, its mesh or a sheet's cell can be too small. A search of twice the effort from another seed, on 25 random pairs whose surface mostly stays intact, ended over 0.1 eV lower for 8 of 129 structures and as much higher for 1 (by at most 1.2 eV, or 11% of that one's binding against free atoms). It found 6 forms that the first hadn't, and missed 3. With a denser mesh (and a metal one layer thicker) or a wider sheet, the binding per atom of 12 clusters of four against free atoms moved by at most 0.09 eV (2%). Heaped less flat moved by at most 0.11 eV (10% of its mean size), but for one case whose new search missed the lowest heap, by 2.0 eV."], "members": [{"member": "2 atoms", "note": "Its flat form's atoms differ in height by 1.0 Å, so that form isn't a level layer. A reacted structure lies 1.4 eV lower in r²SCAN+rVV10. Its own record lists doubts.", "r²SCAN+rVV10": 1.67, "HSE06+D3(BJ)": 1.65}, {"member": "3 atoms", "note": "Its flat form's atoms differ in height by 1.1 Å, so that form isn't a level layer. A reacted structure lies 3.5 eV lower in r²SCAN+rVV10. Its own record lists doubts.", "r²SCAN+rVV10": 0.01, "PBEsol": -0.01, "rev-vdW-DF2": -0.03}, {"member": "4 atoms", "note": "Its flat form's atoms differ in height by 1.8 Å, so that form isn't a level layer. A reacted structure lies 2.2 eV lower in r²SCAN+rVV10. Its own record lists doubts.", "r²SCAN+rVV10": 0.16, "HSE06+D3(BJ)": 0.36}, {"member": "5 atoms", "note": "Its flat form's atoms differ in height by 0.9 Å, so that form isn't a level layer. A reacted structure lies 3.4 eV lower in r²SCAN+rVV10. Its own record lists doubts.", "r²SCAN+rVV10": -1.53}, {"member": "6 atoms", "note": "Its flat form's atoms differ in height by 2.1 Å, so that form isn't a level layer. A reacted structure lies 2.0 eV lower in r²SCAN+rVV10. Its own record lists doubts.", "r²SCAN+rVV10": -2.11, "PBEsol": -2.64, "HSE06+D3(BJ)": -1.56}], "agreement": {"margin": 0.05, "all methods": {"on_each_member's_sign": {"agree": 3, "disagree": 0, "too_close_to_tell": 1}, "on_each_pair's_order": {"agree": 4, "disagree": 0}}, "HSE06+D3(BJ) against r²SCAN+rVV10": {"on_each_member's_sign": {"agree": 3, "disagree": 0}, "on_each_pair's_order": {"agree": 3, "disagree": 0}, "mean_difference": 0.243, "mean_absolute_difference_as_percent_of_the_mean_size": 19.5, "mean_absolute_difference_in_changes_between_members_as_percent_of_their_mean_size": 15.1}, "PBEsol against r²SCAN+rVV10": {"on_each_member's_sign": {"agree": 1, "disagree": 0, "too_close_to_tell": 1}, "on_each_pair's_order": {"agree": 1, "disagree": 0}, "mean_difference": -0.275, "mean_absolute_difference_as_percent_of_the_mean_size": 25.9, "mean_absolute_difference_in_changes_between_members_as_percent_of_their_mean_size": 24.1}}}, {"quantity": "binding of the last atom, against a lone adatom, in eV", "methods_and_checks": ["Slab DFT in our DFT code, on the lowest flat and heaped clusters that a search with learned potentials and DFT found. Each semilocal method relaxed those, and any hybrid's or VASP's values are single points. A positive binding is a gain. One that breaks or much stretches a bond of the slab counts as reacted, and is used only where no other was found, or where most clusters react. A cluster is heaped if an atom sits on top of others, or stands over 1.2 Å above one and clearly further from the slab, so an upright one counts. Any other is called flat, and can be tilted, puckered or even three-dimensional. Either may be a saddle. This method missed our own marks against measurements. In r²SCAN+rVV10, dimers' binding on metals had a median error of 47% (0.09 eV; always guessing the measured median gives 34%), too strong in 6 of 14, with the right sign in 10 of 11 changes over 0.1 eV. Lone atoms' binding, nearly all on metals, had a median error of 26% (0.53 eV; always guessing the measured median gives 15%), too strong in 21 of 26, with the right sign in 48 of 62 changes over 0.1 eV. Whether the flat cluster of six is the lower gave the observed wetting in 50 of 59 pairs, and wrongly said 'wets' in 9 and 'does not wet' in 0, while guessing that metals alone are wetted gets 50. No nitride, silica or passivated face was among these. The search can miss a form's lowest cluster, and the slab, its mesh or a sheet's cell can be too small. A search of twice the effort from another seed, on 25 random pairs whose surface mostly stays intact, ended over 0.1 eV lower for 8 of 129 structures and as much higher for 1 (by at most 1.2 eV, or 11% of that one's binding against free atoms). It found 6 forms that the first hadn't, and missed 3. With a denser mesh (and a metal one layer thicker) or a wider sheet, the binding per atom of 12 clusters of four against free atoms moved by at most 0.09 eV (2%). Heaped less flat moved by at most 0.11 eV (10% of its mean size), but for one case whose new search missed the lowest heap, by 2.0 eV."], "members": [{"member": "2 atoms", "note": "Its flat form's atoms differ in height by 1.0 Å, so that form isn't a level layer. A reacted structure lies 1.4 eV lower in r²SCAN+rVV10. Its own record lists doubts.", "r²SCAN+rVV10": 3.24, "PBEsol": 4.85, "rev-vdW-DF2": 4.24, "HSE06+D3(BJ)": 2.48}, {"member": "3 atoms", "note": "Its flat form's atoms differ in height by 1.1 Å, so that form isn't a level layer. A reacted structure lies 3.5 eV lower in r²SCAN+rVV10. Its own record lists doubts.", "r²SCAN+rVV10": 2.53, "PBEsol": 3.51, "rev-vdW-DF2": 3.17}, {"member": "4 atoms", "note": "Its flat form's atoms differ in height by 1.8 Å, so that form isn't a level layer. A reacted structure lies 2.2 eV lower in r²SCAN+rVV10. Its own record lists doubts.", "r²SCAN+rVV10": 3.41, "PBEsol": 4.54}, {"member": "5 atoms", "note": "Its flat form's atoms differ in height by 0.9 Å, so that form isn't a level layer. A reacted structure lies 3.4 eV lower in r²SCAN+rVV10. Its own record lists doubts.", "r²SCAN+rVV10": 2.93, "PBEsol": 3.84}, {"member": "6 atoms", "note": "Its flat form's atoms differ in height by 2.1 Å, so that form isn't a level layer. A reacted structure lies 2.0 eV lower in r²SCAN+rVV10. Its own record lists doubts.", "r²SCAN+rVV10": 3.78, "PBEsol": 4.77}], "agreement": {"margin": 0.05, "all methods": {"on_each_member's_sign": {"agree": 5, "disagree": 0}, "on_each_pair's_order": {"agree": 8, "disagree": 2}}, "PBEsol against r²SCAN+rVV10": {"on_each_member's_sign": {"agree": 5, "disagree": 0}, "on_each_pair's_order": {"agree": 8, "disagree": 2}, "mean_difference": 1.12, "mean_absolute_difference_as_percent_of_the_mean_size": 35.4, "mean_absolute_difference_in_changes_between_members_as_percent_of_their_mean_size": 52.0}, "rev-vdW-DF2 against r²SCAN+rVV10": {"on_each_member's_sign": {"agree": 2, "disagree": 0}, "on_each_pair's_order": {"agree": 1, "disagree": 0}, "mean_difference": 0.82, "mean_absolute_difference_as_percent_of_the_mean_size": 28.4, "mean_absolute_difference_in_changes_between_members_as_percent_of_their_mean_size": 50.7}}}, {"quantity": "energy per atom over the bulk metal, in eV", "methods_and_checks": ["Slab DFT in our DFT code, on the lowest flat and heaped clusters that a search with learned potentials and DFT found. Each semilocal method relaxed those, and any hybrid's or VASP's values are single points. A positive binding is a gain. One that breaks or much stretches a bond of the slab counts as reacted, and is used only where no other was found, or where most clusters react. A cluster is heaped if an atom sits on top of others, or stands over 1.2 Å above one and clearly further from the slab, so an upright one counts. Any other is called flat, and can be tilted, puckered or even three-dimensional. Either may be a saddle. This method missed our own marks against measurements. In r²SCAN+rVV10, dimers' binding on metals had a median error of 47% (0.09 eV; always guessing the measured median gives 34%), too strong in 6 of 14, with the right sign in 10 of 11 changes over 0.1 eV. Lone atoms' binding, nearly all on metals, had a median error of 26% (0.53 eV; always guessing the measured median gives 15%), too strong in 21 of 26, with the right sign in 48 of 62 changes over 0.1 eV. Whether the flat cluster of six is the lower gave the observed wetting in 50 of 59 pairs, and wrongly said 'wets' in 9 and 'does not wet' in 0, while guessing that metals alone are wetted gets 50. No nitride, silica or passivated face was among these. The search can miss a form's lowest cluster, and the slab, its mesh or a sheet's cell can be too small. A search of twice the effort from another seed, on 25 random pairs whose surface mostly stays intact, ended over 0.1 eV lower for 8 of 129 structures and as much higher for 1 (by at most 1.2 eV, or 11% of that one's binding against free atoms). It found 6 forms that the first hadn't, and missed 3. With a denser mesh (and a metal one layer thicker) or a wider sheet, the binding per atom of 12 clusters of four against free atoms moved by at most 0.09 eV (2%). Heaped less flat moved by at most 0.11 eV (10% of its mean size), but for one case whose new search missed the lowest heap, by 2.0 eV."], "members": [{"member": "2 atoms", "note": "Its flat form's atoms differ in height by 1.0 Å, so that form isn't a level layer. A reacted structure lies 1.4 eV lower in r²SCAN+rVV10. Its own record lists doubts.", "r²SCAN+rVV10": 3.0, "PBEsol": 3.16, "rev-vdW-DF2": 2.99}, {"member": "3 atoms", "note": "Its flat form's atoms differ in height by 1.1 Å, so that form isn't a level layer. A reacted structure lies 3.5 eV lower in r²SCAN+rVV10. Its own record lists doubts.", "r²SCAN+rVV10": 2.7, "PBEsol": 2.8, "rev-vdW-DF2": 2.64}, {"member": "4 atoms", "note": "Its flat form's atoms differ in height by 1.8 Å, so that form isn't a level layer. A reacted structure lies 2.2 eV lower in r²SCAN+rVV10. Its own record lists doubts.", "r²SCAN+rVV10": 2.33, "PBEsol": 2.36}, {"member": "5 atoms", "note": "Its flat form's atoms differ in height by 0.9 Å, so that form isn't a level layer. A reacted structure lies 3.4 eV lower in r²SCAN+rVV10. Its own record lists doubts.", "r²SCAN+rVV10": 2.2, "PBEsol": 2.24}, {"member": "6 atoms", "note": "Its flat form's atoms differ in height by 2.1 Å, so that form isn't a level layer. A reacted structure lies 2.0 eV lower in r²SCAN+rVV10. Its own record lists doubts.", "r²SCAN+rVV10": 1.98, "PBEsol": 2.01, "rev-vdW-DF2": 1.94}], "agreement": {"margin": 0.04, "all methods": {"on_each_member's_sign": {"agree": 5, "disagree": 0}, "on_each_pair's_order": {"agree": 10, "disagree": 0}}, "PBEsol against r²SCAN+rVV10": {"on_each_member's_sign": {"agree": 5, "disagree": 0}, "on_each_pair's_order": {"agree": 10, "disagree": 0}, "mean_difference": 0.072, "mean_absolute_difference_as_percent_of_the_mean_size": 2.9, "mean_absolute_difference_in_changes_between_members_as_percent_of_their_mean_size": 13.0}, "rev-vdW-DF2 against r²SCAN+rVV10": {"on_each_member's_sign": {"agree": 3, "disagree": 0}, "on_each_pair's_order": {"agree": 3, "disagree": 0}, "mean_difference": -0.0367, "mean_absolute_difference_as_percent_of_the_mean_size": 1.4, "mean_absolute_difference_in_changes_between_members_as_percent_of_their_mean_size": 4.9}}}]}